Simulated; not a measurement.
{"series": "Selective deposition: HfI₄ [hafnium tetraiodide] on a layer of each inhibitor on bare Ru(0001)", "what_changes": "the inhibitor", "about": "These values are gathered from the members' own records, and the series may have further members that aren't given here. A pair of members is compared in the methods that have both. The methods disagree on it if two put it in opposite orders, each by more than any stated margin, and it's otherwise too close to tell if one is within that margin. Signs are counted likewise. A percentage is null where the mean size is within the margin. Agreement between methods doesn't show that they're right.", "quantities": [{"quantity": "the whole precursor's adsorption energy on the full layer, in eV", "methods_and_checks": ["Plane-wave PAW DFT on slabs in the DFT code. Learned potentials proposed the structures, r²SCAN+rVV10 converged them, and any other method is a single point on those. Energies have no zero-point terms. Each member has the fastest of its searched reactions, by transition-state theory at 250 °C and 10 Pa, so the sort can change along the series. A product can fall back until its by-product leaves, or until a further step uses it up, which is assumed to take a second. An H atom that splits off an arriving molecule on a metal is assumed not to return. The layer is one packing in a small periodic cell, on an ideal slab, and a missing molecule repeats in every cell. A real layer has a range of gaps, and boundaries and dirt, and can spread aside to make room. A co-reactant can also change it, as by hydrolysing a silane's remaining ligands. So these numbers don't say whether a real film grows. No barrier in a layer has been checked against a measurement. Forty cases on layers were searched again, from another seed and with twice the effort. In r²SCAN+rVV10, 76 bound states moved by 0.06 eV on average (5% of the binding), and three were lower by 0.2 to 0.9 eV. 126 reactions' tops moved by 0.15 eV (13% of their mean distance from the gas's level): 12 were lower by 0.2 to 1.3 eV, and 14 higher by 0.2 to 1.0. So the fastest rate at 250 °C moved over a hundredfold on 17 of 75 faces. Both searches share their potentials and their rules for sites, and can miss the same path. These are calculated steps on ideal slabs, and no forecast of whether or where a film grows, even where the methods agree. A rule that we built on such steps called 22 of 50 published cases of selective deposition rightly (44%), where always saying “no selectivity” gets 25."], "members": [{"member": "AcOH [acetic acid]", "r²SCAN+rVV10": -0.48, "rev-vdW-DF2": -0.42, "optB88-vdW": -0.62}, {"member": "BuSH [butanethiol]", "r²SCAN+rVV10": -0.46, "rev-vdW-DF2": -0.4, "optB88-vdW": -0.61}, {"member": "EtOH [ethanol]", "note": "It binds more strongly beyond a barrier to its entry.", "r²SCAN+rVV10": -0.57, "rev-vdW-DF2": -0.5, "optB88-vdW": -0.71}, {"member": "Hacac [acetylacetone (enol)]", "r²SCAN+rVV10": -0.76, "rev-vdW-DF2": -0.66, "optB88-vdW": -0.88}, {"member": "Si(nPr)(OMe)₃ [trimethoxy(propyl)silane]", "r²SCAN+rVV10": -0.68, "rev-vdW-DF2": -0.61, "optB88-vdW": -0.85}, {"member": "SiMe₃(NMe₂) [(dimethylamino)trimethylsilane]", "r²SCAN+rVV10": -0.43, "rev-vdW-DF2": -0.38, "optB88-vdW": -0.54}, {"member": "aniline", "r²SCAN+rVV10": -1.99, "rev-vdW-DF2": -1.67, "optB88-vdW": -1.8}, {"member": "butanal", "note": "It binds more strongly beyond a barrier to its entry.", "r²SCAN+rVV10": -0.63, "rev-vdW-DF2": -0.54, "optB88-vdW": -0.75}, {"member": "hexyne [3-hexyne]", "r²SCAN+rVV10": -0.59, "rev-vdW-DF2": -0.51, "optB88-vdW": -0.73}, {"member": "pyridine", "r²SCAN+rVV10": -0.51, "rev-vdW-DF2": -0.47, "optB88-vdW": -0.66}]}, {"quantity": "the energy of the fastest reaction's top on the full layer, from the reactants, in eV"}, {"quantity": "the whole precursor's adsorption energy on the layer with one molecule missing, in eV", "methods_and_checks": ["Plane-wave PAW DFT on slabs in the DFT code. Learned potentials proposed the structures, r²SCAN+rVV10 converged them, and any other method is a single point on those. Energies have no zero-point terms. Each member has the fastest of its searched reactions, by transition-state theory at 250 °C and 10 Pa, so the sort can change along the series. A product can fall back until its by-product leaves, or until a further step uses it up, which is assumed to take a second. An H atom that splits off an arriving molecule on a metal is assumed not to return. The layer is one packing in a small periodic cell, on an ideal slab, and a missing molecule repeats in every cell. A real layer has a range of gaps, and boundaries and dirt, and can spread aside to make room. A co-reactant can also change it, as by hydrolysing a silane's remaining ligands. So these numbers don't say whether a real film grows. No barrier in a layer has been checked against a measurement. Forty cases on layers were searched again, from another seed and with twice the effort. In r²SCAN+rVV10, 76 bound states moved by 0.06 eV on average (5% of the binding), and three were lower by 0.2 to 0.9 eV. 126 reactions' tops moved by 0.15 eV (13% of their mean distance from the gas's level): 12 were lower by 0.2 to 1.3 eV, and 14 higher by 0.2 to 1.0. So the fastest rate at 250 °C moved over a hundredfold on 17 of 75 faces. Both searches share their potentials and their rules for sites, and can miss the same path. These are calculated steps on ideal slabs, and no forecast of whether or where a film grows, even where the methods agree. A rule that we built on such steps called 22 of 50 published cases of selective deposition rightly (44%), where always saying “no selectivity” gets 25."], "members": [{"member": "AcOH [acetic acid]", "r²SCAN+rVV10": -0.46, "rev-vdW-DF2": -0.4, "optB88-vdW": -0.59}, {"member": "BuSH [butanethiol]", "note": "It binds more strongly beyond a barrier to its entry.", "r²SCAN+rVV10": -0.72, "rev-vdW-DF2": -0.64, "optB88-vdW": -0.97}, {"member": "EtOH [ethanol]", "note": "It binds more strongly beyond a barrier to its entry.", "r²SCAN+rVV10": -0.49, "rev-vdW-DF2": -0.42, "optB88-vdW": -0.61}, {"member": "Hacac [acetylacetone (enol)]", "r²SCAN+rVV10": -2.04, "rev-vdW-DF2": -1.71, "optB88-vdW": -1.89}, {"member": "Si(nPr)(OMe)₃ [trimethoxy(propyl)silane]", "r²SCAN+rVV10": -5.18, "rev-vdW-DF2": -4.55, "optB88-vdW": -4.46}, {"member": "SiMe₃(NMe₂) [(dimethylamino)trimethylsilane]", "r²SCAN+rVV10": -4.97, "rev-vdW-DF2": -4.32, "optB88-vdW": -4.28}, {"member": "aniline", "r²SCAN+rVV10": -5.26, "rev-vdW-DF2": -4.62, "optB88-vdW": -4.43}, {"member": "butanal", "r²SCAN+rVV10": -2.57, "rev-vdW-DF2": -2.17, "optB88-vdW": -2.3}, {"member": "hexyne [3-hexyne]", "note": "It binds more strongly beyond a barrier to its entry.", "r²SCAN+rVV10": -0.56, "rev-vdW-DF2": -0.47, "optB88-vdW": -0.66}, {"member": "pyridine", "r²SCAN+rVV10": -0.51, "rev-vdW-DF2": -0.44, "optB88-vdW": -0.63}]}, {"quantity": "the energy of the fastest reaction's top on the layer with one molecule missing, from the reactants, in eV"}]}